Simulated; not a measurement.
{"formula": "YMnSe3", "space_group": "Pnma", "property": "Bader charges", "method": {"name": "r²SCAN, with Bader's analysis of the density", "program": "our DFT code", "known_error": "In our tests on over 100 crystals, our DFT code's and VASP's mean charges of an element differed by 0.01 e in the median, and by about 0.3 e at most, in perchlorates, where our DFT code's match a calculation with all the electrons."}, "notes": ["Sites are numbered by element in the order of the structure's list, and are given only where an element's atoms differ by 0.05 e or more.", "A Bader charge is not an oxidation state: in a salt it's usually smaller, and in an alloy it also counts how the atoms share the space.", "Our own script averages the atoms' charges, and gives any maximum of the density on a bond between two like atoms of a non-metal or metalloid to those atoms.", "Electrons between the atoms, as in an electride, count as an atom's unless the density has a maximum there.", "The remaining notes are on the crystal's structure and ground state.", "Without a U, r²SCAN can turn an insulating sulfide or selenide with moments into a metal, as r²SCAN did GaV₄S₈ in our tests, though most such metals had no gap in HSE06 either.", "r²SCAN can give a metal moments that are too large, or that the real one lacks, and can choose the wrong order."], "structure": {"cell": {"a": 8.08, "b": 3.953, "c": 13.476}, "sites": [["Y", "4c", 0.0971, 0.25, 0.1709], ["Mn", "4c", 0.3415, 0.25, 0.949], ["Se", "4c", 0.1904, 0.25, 0.7857], ["Se", "4c", 0.3499, 0.25, 0.5092], ["Se", "4c", 0.4823, 0.25, 0.117]], "relaxed_in": "r²SCAN", "starting_structure": "a guess, made by putting other elements into a known structure and scaling its cell"}, "values": {"mean_charges_e": {"Y": 1.96, "Mn": 1.17, "Se": -1.04}, "charges_of_unlike_sites_e": {"Se1": -1.12, "Se2": -1.04, "Se3": -0.97}, "mean_basin_volumes_Å3": {"Y": 15.3, "Mn": 11.1, "Se": 27.0}}, "ground_state": {"method": "r²SCAN", "program": "our DFT code", "energy_above_hull_meV_per_atom": 91, "magnetic_order": "ferromagnetic"}, "run_times": {"this_property": ["Our DFT code, r²SCAN single point with Bader charges (20 atoms, 210 k-points, spin-polarised): 96 s on 16 vCPUs (AMD EPYC)."]}}